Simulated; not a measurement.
{"formula": "KGdTa2O7", "space_group": "P4/mmm", "property": "orbital make-up of the electronic states", "method": {"name": "r²SCAN, with Löwdin's projections of the states", "program": "our DFT code", "known_error": "In our tests on 61 crystals, our DFT code and VASP agreed within 0.05 eV on a centre and 1 point on a share nine times in ten, but another choice of orbitals often changes a share by 10 to 60% of itself, and typically moves a centre by 0.1 eV, or by 0.3 for an early metal's d and 0.7 for a metal's p."}, "notes": ["Our DFT code projects the states on free atoms' orbitals, made orthogonal by Löwdin's method, and our own script averages over energy, so counts and shares are approximate.", "A shell's centre is the mean energy of the middle 80% of its filled states, over all its element's atoms, and its marks are the means around their 10% and 90% points. Its count includes its share of the bonds, so a formally empty shell has one too.", "What a shell has below the lowest energy that is counted, as in the 2s bands of N, O and F, is left out, so its count can be short.", "r²SCAN puts Gd's filled 4f states about 3 eV too high, and its empty ones too low.", "Energies are from the valence-band top, and states are counted down to −12 eV, or −17 for K 3p. A shell may have gaps between its marks, so its centre is a mean and needn't be a level. Weight in a distant band can pull a mark far out, and the centre too.", "The shares of the highest filled and the lowest empty state are means over any states that are degenerate with them. Those within 0.3 eV can differ, since a flatter band nearby can outweigh that state.", "The rest of the states lies in shells that aren't named, such as most elements' outer s, or in no orbital, as between the atoms. Most metals' empty p shells aren't projected on, so their neighbours' counts and shares take in part of that weight.", "The d shell of Gd is wide enough to take in part of the neighbours' states, so its weight in the filled states can be too high.", "These states are calculated without spin–orbit coupling, which would split Gd 4f and Ta 5d.", "The remaining notes are on the crystal's structure and ground state.", "The gap in r²SCAN is typically 20 to 30% too narrow, by our tests.", "r²SCAN can choose the wrong magnetic order, or give one to a crystal that really has none."], "values": {"filled_shells": {"K 3p": {"electrons_per_atom": 6.0, "centre_eV": -12.03, "lower_mark_eV": -12.1, "upper_mark_eV": -11.9}, "Gd 5d": {"electrons_per_atom": 1.1, "centre_eV": -3.07, "lower_mark_eV": -5.2, "upper_mark_eV": -0.8}, "Gd 4f": {"electrons_per_atom": 7.1, "centre_eV": -3.83, "lower_mark_eV": -4.0, "upper_mark_eV": -3.5}, "Ta 5d": {"electrons_per_atom": 2.4, "centre_eV": -4.02, "lower_mark_eV": -5.7, "upper_mark_eV": -1.6}, "O 2p": {"electrons_per_atom": 4.9, "centre_eV": -2.57, "lower_mark_eV": -5.2, "upper_mark_eV": -0.6}}, "shares_within_0.3_eV_of_the_valence_band_top_percent": {"O 2p": 95, "Gd 5d": 1, "Gd 4f": 1, "Ta 5d": 1, "the rest": 3}, "shares_within_0.3_eV_of_the_conduction_band_bottom_percent": {"Ta 5d": 85, "Gd 4f": 8, "Gd 5d": 4, "O 2p": 2, "the rest": 1}, "shares_of_the_highest_filled_state_percent": {"O 2p": 96, "Gd 4f": 2, "the rest": 2}, "shares_of_the_lowest_empty_state_percent": {"Ta 5d": 92, "Gd 5d": 7}}, "structure": {"cell": {"a": 3.839, "c": 11.045}, "sites": [["K", "1a", 0, 0, 0], ["Gd", "1b", 0, 0, 0.5], ["Ta", "2h", 0.5, 0.5, 0.2979], ["O", "1d", 0.5, 0.5, 0.5], ["O", "2h", 0.5, 0.5, 0.1359], ["O", "4i", 0, 0.5, 0.3397]], "relaxed_in": "r²SCAN", "starting_structure": "a guess, made by putting other elements into a structure that a learned potential had relaxed, and scaling its cell"}, "ground_state": {"method": "r²SCAN", "program": "our DFT code", "energy_above_hull_meV_per_atom": 132, "magnetic_order": "antiferromagnetic"}, "notes_on_the_results": {"notes": ["The highest energy at which K 3p holds most of the states is −11.88 eV, and the next band begins 5.80 eV above that."]}, "run_times": {"this_property": ["Our DFT code, r²SCAN single point with density of states (22 atoms, 75 k-points, 500-point k-mesh for the density of states, spin-polarised): 17 s on 16 vCPUs (AMD EPYC)."]}}